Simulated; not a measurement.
{"material": "amorphous Al₃₂Mg₂₉Si₂₃Sc₁₆ oxide", "family": "silicate, aluminate and oxynitride glasses", "design": {"Al": 32, "Mg": 29, "Sr": 0, "La": 0, "Y": 0, "Sc": 16, "Ta": 0, "Ti": 0, "nitrogen": 0}, "nominal_atomic_percent": {"Al": 12.96, "Mg": 11.74, "Si": 9.31, "Sc": 6.48, "O": 59.51}, "method": "One small cell of this glass, which a learned potential quenched from the melt. r²SCAN in the DFT code relaxed the atoms without spin, in a cell whose volume the potential had set, and HSE06 was run on the result. A gap lies between a cell's highest filled and lowest empty levels at Γ, so tail and defect states count. The formation energy is from the elements' crystals and O₂ and N₂ molecules, with no correction. The quench is many orders of magnitude faster than any real melt's, and the glass has no hydrogen or pores, so a deposited film may be denser or lighter. This composition may crystallise or unmix when it is really melted.", "check_against_measurements": "None of these values has been checked against measurements.", "atoms_in_the_cell": {"Al": 11, "Mg": 9, "O": 49, "Sc": 5, "Si": 8}, "shows_crystalline_order": false, "formation_energy_ev_per_atom": -3.108, "r2scan_gap_ev": 3.944, "hse06_gap_ev": 5.023, "relaxation": {"converged": true, "steps": 5, "energy_change_ev": -0.109, "largest_force_left_ev_per_angstrom": 0.057}, "structure_from_the_learned_potential": {"cubic_cell_side_angstrom": 10.007, "positions_angstrom": {"Al": [[3.744, 9.549, 9.967], [3.485, 1.954, 8.24], [7.825, 7.537, 1.381], [7.791, 3.436, 1.419], [2.232, 4.5, 8.42], [1.501, 5.018, 4.351], [0.208, 9.124, 2.237], [9.962, 5.842, 6.97], [3.62, 0.998, 2.276], [6.116, 0.077, 7.789], [0.872, 0.732, 9.422]], "Mg": [[2.853, 4.139, 1.191], [0.066, 5.631, 1.406], [7.472, 5.195, 8.987], [4.686, 7.131, 8.469], [6.572, 0.409, 0.545], [5.802, 8.165, 3.789], [9.272, 7.37, 4.454], [0.563, 2.72, 6.542], [6.365, 2.377, 6.241]], "O": [[2.599, 0.611, 9.043], [0.287, 9.492, 8.254], [2.509, 2.442, 2.172], [0.294, 5.934, 5.255], [5.147, 9.103, 8.943], [4.061, 5.698, 1.68], [2.799, 0.625, 4.046], [6.698, 0.295, 6.158], [8.154, 5.974, 7.175], [7.912, 8.948, 0.391], [9.349, 8.557, 6.003], [1.358, 8.412, 3.528], [9.938, 2.064, 8.782], [6.199, 7.192, 2.008], [7.324, 2.171, 4.428], [6.581, 4.629, 1.774], [1.978, 9.081, 6.05], [6.971, 8.116, 7.589], [1.255, 3.256, 4.511], [2.579, 2.375, 6.756], [4.842, 1.872, 3.416], [3.0, 7.795, 9.319], [7.831, 3.401, 9.649], [5.079, 1.554, 7.705], [0.002, 0.953, 6.055], [4.914, 3.695, 5.878], [0.588, 0.471, 1.105], [8.531, 6.401, 0.171], [5.766, 5.966, 9.646], [0.512, 7.018, 8.229], [8.071, 2.95, 7.113], [3.801, 8.112, 4.137], [3.456, 5.464, 7.581], [4.689, 0.898, 0.833], [7.478, 0.884, 8.78], [1.582, 5.569, 2.691], [1.711, 5.472, 9.88], [3.079, 3.299, 9.327], [3.202, 9.213, 1.675], [6.643, 9.869, 3.367], [7.258, 7.307, 4.913], [9.451, 3.699, 1.936], [0.969, 7.684, 0.902], [7.104, 1.88, 1.821], [5.469, 6.274, 6.505], [9.589, 0.42, 3.373], [9.046, 7.74, 2.591], [0.766, 4.416, 7.481], [3.172, 5.214, 4.967]], "Sc": [[2.774, 7.295, 2.318], [8.28, 0.348, 4.958], [0.553, 2.121, 2.696], [8.689, 8.174, 8.755], [3.25, 2.589, 4.879]], "Si": [[5.624, 5.806, 1.267], [1.564, 7.092, 9.506], [6.421, 1.482, 3.269], [4.259, 5.137, 6.188], [8.333, 2.28, 8.542], [0.494, 9.53, 6.608], [2.53, 9.087, 4.491], [6.992, 6.947, 6.447]]}}, "structure_relaxed_by_dft": {"cubic_cell_side_angstrom": 10.007, "positions_angstrom": {"Al": [[3.753, 9.554, 9.967], [3.494, 1.955, 8.232], [7.829, 7.548, 1.382], [7.788, 3.438, 1.395], [2.235, 4.491, 8.406], [1.5, 5.006, 4.356], [0.193, 9.144, 2.262], [9.959, 5.847, 6.97], [3.635, 1.011, 2.267], [6.1, 0.084, 7.779], [0.887, 0.719, 9.428]], "Mg": [[2.892, 4.125, 1.175], [0.083, 5.606, 1.393], [7.46, 5.218, 9.01], [4.66, 7.141, 8.46], [6.596, 0.442, 0.541], [5.81, 8.193, 3.78], [9.27, 7.365, 4.466], [0.505, 2.712, 6.544], [6.389, 2.371, 6.241]], "O": [[2.611, 0.628, 9.061], [0.295, 9.483, 8.261], [2.487, 2.421, 2.11], [0.294, 5.932, 5.258], [5.119, 9.096, 8.906], [4.064, 5.714, 1.682], [2.78, 0.638, 4.035], [6.7, 0.28, 6.158], [8.15, 5.964, 7.185], [7.903, 8.944, 0.375], [9.356, 8.522, 6.036], [1.365, 8.417, 3.531], [9.955, 2.052, 8.791], [6.197, 7.212, 1.998], [7.316, 2.169, 4.423], [6.594, 4.649, 1.744], [1.979, 9.089, 6.051], [6.984, 8.106, 7.608], [1.242, 3.246, 4.511], [2.557, 2.388, 6.761], [4.844, 1.898, 3.407], [2.976, 7.797, 9.307], [7.832, 3.407, 9.619], [5.083, 1.561, 7.693], [9.991, 0.932, 6.074], [4.938, 3.692, 5.905], [0.577, 0.445, 1.101], [8.53, 6.394, 0.2], [5.752, 5.985, 9.637], [0.495, 6.993, 8.258], [8.134, 2.899, 7.081], [3.8, 8.129, 4.152], [3.458, 5.468, 7.577], [4.704, 0.875, 0.826], [7.471, 0.893, 8.772], [1.575, 5.569, 2.7], [1.731, 5.454, 9.878], [3.105, 3.309, 9.312], [3.22, 9.193, 1.669], [6.638, 9.887, 3.351], [7.248, 7.315, 4.922], [9.449, 3.697, 1.915], [0.956, 7.645, 0.917], [7.112, 1.89, 1.821], [5.468, 6.285, 6.511], [9.604, 0.446, 3.381], [9.016, 7.774, 2.617], [0.762, 4.415, 7.474], [3.166, 5.145, 4.985]], "Sc": [[2.776, 7.314, 2.338], [8.268, 0.38, 4.971], [0.557, 2.121, 2.698], [8.687, 8.179, 8.749], [3.24, 2.591, 4.916]], "Si": [[5.62, 5.829, 1.256], [1.559, 7.072, 9.524], [6.417, 1.497, 3.259], [4.263, 5.121, 6.196], [8.353, 2.267, 8.536], [0.491, 9.515, 6.614], [2.525, 9.109, 4.498], [6.997, 6.952, 6.459]]}}, "run_times": ["a learned potential's quench at 7 K/ps in LAMMPS, 4 melts to a run, 4 runs (400 to 403 atoms): 5,198 to 5,277 s each on 4 vCPUs (AMD EPYC).", "a learned potential's quench of 6 small cells in LAMMPS (79 atoms): 226 s on 4 vCPUs (AMD EPYC).", "r²SCAN relaxation, 6 runs (79 to 84 atoms): 14 to 38 s each on 16 vCPUs (AMD EPYC).", "r²SCAN single point, 6 runs (79 to 84 atoms): 8 to 24 s each on 16 vCPUs (AMD EPYC, Intel Xeon).", "HSE06 single point, 6 runs (79 to 84 atoms): 30 to 86 s each on 16 vCPUs (AMD EPYC, Intel Xeon)."]}